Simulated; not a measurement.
{"material": "P-3m1 SrMg₂As₂(0001) on R-3m Ba₃V₂O₈(0001)", "family": "junctions of semiconductors and insulators", "design": {"substrate": "Ba3V2O8", "film": "SrMg2As2", "fit": 1}, "method": "One abrupt interface between two stoichiometric slabs in vacuum, at 0 K, with the film strained to the substrate. Indices are on the axes of each space group's standard setting. Each crystal was relaxed beforehand in r²SCAN+rVV10 in VASP. The learned potential PET-MAD ranked its faces and endings, and with D3 chose the arrangement, and but for magnetic metals and some other magnets set the film's thinning and inner displacements and each slab's far face, which DFT holds as they are. r²SCAN+rVV10 in our DFT code (PAW, 480 eV, dipole correction) relaxed up to 6 Å on each side of the interface, and the same atoms of each slab alone, for up to three pairs of endings. The values are those of the pair with the highest work of separation less the cost of its two cuts, which is the potential's less what the bare slabs gain in DFT. Band edges are those of the unstrained bulk crystals in HSE06, plus any spin–orbit shift from r²SCAN in VASP, lined up by the atoms' potentials in each slab's middle, and followed to the interface along any field there.", "check_against_measurements": {"summary": "The valence offsets were compared with published measurements on 103 pairs, whatever face was measured, and the conduction offsets on 40, many of them derived from measured gaps. They were 0.91 and 0.93 eV off (root mean square). Half of the valence offsets were within 0.38 eV, but 19 missed by over 1 eV, and the worst by 3.9 eV. Sorted afterwards, those with a face that is said to be made neutral by a partly filled plane, or with a warning of a field, did no better than predicting no change, and those with a gap of over 6 eV were about 1.2 eV off. The work and the dipole are unchecked. About a fifth of the library was added after this comparison: most of its magnets, ordered alloys and semimetals, every crystal of over 24 atoms, and those with Pr, Nd or a noble gas.", "properties": {"valence offset": {"bar": "missed, with a mean error in a change of 0.92 eV, against a bar of 0.35 and 1.76 for predicting no change", "least_change_taken_as_resolved": "0.95 eV"}, "conduction offset": {"bar": "missed, with a mean error in a change of 0.70 eV, against a bar of 0.35 and 1.42 for predicting no change", "least_change_taken_as_resolved": "0.95 eV"}}}, "known_limit": "Our DFT code often warns that a k-mesh, which is shifted off Γ, lacks the crystal's symmetry. For 107 bulk crystals with that warning, the HSE06 gaps were within 0.1 eV of VASP's. Its effect on the slabs is untested.", "warnings": ["Nothing tests how far the two crystals would react in time, or whether this interface could be grown. Other faces, endings or oxygen contents can give very different values."], "caution": "Some of these results are doubtful; see the notes after them.", "substrate": {"formula": "Ba3V2O8", "space_group": "R-3m", "lattice_lengths_A": [5.751, 5.751, 21.286], "face": "(0001)", "cells_in_the_ending": 1, "outer_planes_before_relaxing": "Ba, O₃ at 0.6 Å, V at 1.2 Å, BaO₂ at 2.7 Å", "on_the_relaxed_bare_face": "each element's outermost atom lies at a depth of 0.0 Å for Ba, 0.4 Å for O and 1.0 Å for V", "hse06_gap_eV": 5.34, "r2scan_rvv10_gap_without_spin_orbit_coupling_eV": 4.16, "spin_orbit_coupling_included": true, "bare_ionisation_energy_eV": 5.45, "bare_electron_affinity_eV": 0.11}, "film": {"formula": "SrMg2As2", "space_group": "P-3m1", "lattice_lengths_A": [4.402, 4.402, 7.389], "face": "(0001)", "cells_in_the_ending": 1, "outer_planes_before_relaxing": "Mg, As at 0.8 Å, Sr at 2.7 Å", "on_the_relaxed_bare_face": "each element's outermost atom lies at a depth of 0.0 Å for Mg, 0.6 Å for As and 2.6 Å for Sr", "note": "The lattice lengths are the unstrained crystal's, and the bare levels the strained film's.", "hse06_gap_eV": 1.86, "r2scan_rvv10_gap_without_spin_orbit_coupling_eV": 1.7, "spin_orbit_coupling_included": true, "bare_ionisation_energy_eV": 4.03, "bare_electron_affinity_eV": 2.17}, "fit": "7 cells of SrMg₂As₂(0001) on 4 of Ba₃V₂O₈(0001), with [1-540] along [1-210], in 114.6 Å² and 261 atoms; the film is strained by −1.2% and −1.2% in the plane and +0.8% along its normal", "values": {"valence_offset_eV": 3.96, "conduction_offset_eV": 0.47, "work_of_separation_J_per_m2": 0.55, "shortest_distance_across_A": 2.11, "interface_dipole_eV": 2.53, "alignment": "staggered (type II), with the lower conduction edge in Ba₃V₂O₈ and the higher valence edge in SrMg₂As₂"}, "standard_errors": {}, "definitions": {"valence_offset_eV": "The film's valence edge less the substrate's.", "conduction_offset_eV": "The film's conduction edge less the substrate's.", "work_of_separation_J_per_m2": "The energy to part the interface into two relaxed slabs, with the film still strained.", "shortest_distance_across_A": "The shortest distance between an atom of the substrate and one of the film.", "interface_dipole_eV": "How far joining raises the film's levels against the substrate's, from where a common vacuum level puts them."}, "search": ["the learned potential PET-MAD, with D3's dispersion, relaxed 32 placings, and has a work of separation of 0.70 J/m² for this one", "Ba₃V₂O₈ ends, before relaxing and in one cell of its face, in Ba, O₃ at 0.6 Å, V at 1.2 Å, BaO₂ at 2.7 Å", "SrMg₂As₂ ends, before relaxing and in one cell of its face, in Mg, As at 0.8 Å, Sr at 2.7 Å"], "other_endings": [], "bonding": "shortest distance across 2.11 Å (Mg–O, the film's atom first); contacts within 1.17 times their covalent radii and 0.7 Å of both atoms' shortest: Mg–O 6.1 per nm² at 2.11–2.25 Å, As–Ba 6.1 per nm² at 3.10–3.87 Å, Mg–Ba 1.7 per nm² at 3.13–3.21 Å", "structure": {"cell_A": [[11.502, 0.0, 0.0], [-5.751, 9.961, 0.0], [0.0, 0.0, 56.0]], "symbols": "Ba O O O V O Ba O V O O O Ba Ba O O O V O Ba O V O O O Ba Ba O O O V O Ba O V O O O Ba Ba O O O V O Ba O V O O O Ba Ba O O O V O Ba O V O O O Ba Ba O O O V O Ba O V O O O Ba Ba O O O V O Ba O V O O O Ba Ba O O O V O Ba O V O O O Ba Ba O O O V O Ba O V O O O Ba Ba O O O V O Ba O V O O O Ba Ba O O O V O Ba O V O O O Ba Ba O O O V O Ba O V O O O Ba Mg As Sr As Mg Mg As Sr As Mg Mg As Sr As Mg Mg As Sr As Mg Mg As Sr As Mg Mg As Sr As Mg Mg As Sr As Mg Mg As Sr As Mg Mg As Sr As Mg Mg As Sr As Mg Mg As Sr As Mg Mg As Sr As Mg Mg As Sr As Mg Mg As Sr As Mg Mg As Sr As Mg Mg As Sr As Mg Mg As Sr As Mg Mg As Sr As Mg Mg As Sr As Mg Mg As Sr As Mg Mg As Sr As Mg", "substrate_atoms": 156, "positions_from_the_learned_potential_A": [[2.88, 4.98, 7.09], [4.27, 2.44, 7.55], [1.5, 2.48, 7.55], [2.85, 0.06, 7.54], [2.88, 1.66, 8.14], [5.75, 9.95, 9.56], [0.0, 3.33, 9.63], [2.88, 1.64, 9.85], [5.75, 0.0, 11.27], [1.48, 4.17, 11.83], [-1.48, 4.17, 11.83], [-0.0, 1.62, 11.83], [2.88, 1.66, 12.41], [-0.0, 3.32, 14.04], [1.4, 0.81, 14.61], [4.35, 0.81, 14.61], [2.88, 3.36, 14.61], [5.75, 0.0, 15.2], [0.0, 3.32, 16.64], [2.88, 1.66, 16.77], [2.88, 4.98, 16.9], [-0.0, 3.32, 18.35], [-1.4, 2.51, 18.93], [1.4, 2.51, 18.93], [0.0, 4.94, 18.93], [0.0, 0.0, 19.5], [2.88, 1.66, 21.14], [1.4, 4.13, 21.71], [-1.4, 4.13, 21.71], [-0.0, 1.7, 21.71], [0.0, 3.32, 22.25], [2.62, 1.66, 23.96], [0.18, 0.12, 23.84], [0.1, 3.34, 23.95], [2.92, 1.7, 25.64], [1.67, 0.81, 26.49], [4.4, 0.98, 25.95], [2.95, 3.34, 26.21], [0.04, 3.33, 26.41], [0.01, 9.96, 7.09], [1.39, 7.42, 7.55], [-1.37, 7.46, 7.55], [-0.02, 5.04, 7.54], [0.0, 6.64, 8.14], [8.63, 4.97, 9.56], [-2.87, 8.31, 9.63], [0.0, 6.62, 9.85], [2.88, 4.98, 11.27], [-1.4, 9.15, 11.83], [-4.35, 9.15, 11.83], [-2.88, 6.6, 11.83], [0.0, 6.64, 12.41], [-2.88, 8.3, 14.04], [-1.48, 5.79, 14.61], [1.48, 5.79, 14.61], [-0.0, 8.35, 14.61], [2.88, 4.98, 15.2], [-2.88, 8.3, 16.64], [0.0, 6.64, 16.77], [-0.0, 9.96, 16.9], [-2.88, 8.3, 18.35], [-4.27, 7.49, 18.93], [-1.48, 7.49, 18.93], [-2.88, 9.92, 18.93], [-2.88, 4.98, 19.5], [-0.0, 6.64, 21.14], [-1.48, 9.11, 21.71], [-4.27, 9.11, 21.71], [-2.88, 6.68, 21.71], [-2.88, 8.3, 22.27], [0.21, 6.98, 23.9], [8.49, 4.93, 23.82], [-2.89, 8.31, 23.99], [0.0, 6.58, 25.54], [-1.37, 5.65, 25.73], [1.35, 5.67, 26.14], [-0.25, 7.99, 26.53], [-3.06, 8.14, 26.55], [-2.87, 4.98, 7.09], [10.02, 2.44, 7.55], [7.25, 2.48, 7.55], [8.6, 0.06, 7.54], [8.63, 1.66, 8.14], [-0.0, 9.95, 9.56], [5.75, 3.33, 9.63], [8.63, 1.64, 9.85], [11.5, 0.0, 11.27], [7.23, 4.17, 11.83], [4.27, 4.17, 11.83], [5.75, 1.62, 11.83], [8.63, 1.66, 12.41], [5.75, 3.32, 14.04], [7.15, 0.81, 14.61], [10.1, 0.81, 14.61], [8.63, 3.36, 14.61], [11.5, 0.0, 15.2], [5.75, 3.32, 16.64], [8.63, 1.66, 16.77], [8.63, 4.98, 16.9], [5.75, 3.32, 18.35], [4.35, 2.51, 18.93], [7.15, 2.51, 18.93], [5.75, 4.94, 18.93], [5.75, 0.0, 19.5], [8.63, 1.66, 21.14], [7.15, 4.13, 21.71], [4.35, 4.13, 21.71], [5.75, 1.7, 21.71], [5.75, 3.31, 22.27], [8.75, 2.19, 23.81], [-0.04, 9.82, 23.88], [5.72, 3.29, 23.97], [8.74, 1.74, 25.45], [7.36, 0.81, 25.78], [10.1, 0.83, 25.84], [8.76, 3.13, 26.52], [5.93, 3.14, 26.44], [-5.74, 9.96, 7.09], [7.14, 7.42, 7.55], [4.38, 7.46, 7.55], [5.73, 5.04, 7.54], [5.75, 6.64, 8.14], [2.87, 4.97, 9.56], [2.88, 8.31, 9.63], [5.75, 6.62, 9.85], [8.63, 4.98, 11.27], [4.35, 9.15, 11.83], [1.4, 9.15, 11.83], [2.88, 6.6, 11.83], [5.75, 6.64, 12.41], [2.88, 8.3, 14.04], [4.27, 5.79, 14.61], [7.23, 5.79, 14.61], [5.75, 8.35, 14.61], [8.63, 4.98, 15.2], [2.88, 8.3, 16.64], [5.75, 6.64, 16.77], [5.75, 9.96, 16.9], [2.88, 8.3, 18.35], [1.48, 7.49, 18.93], [4.27, 7.49, 18.93], [2.88, 9.92, 18.93], [2.88, 4.98, 19.5], [5.75, 6.64, 21.14], [4.27, 9.11, 21.71], [1.48, 9.11, 21.71], [2.88, 6.68, 21.71], [2.88, 8.3, 22.28], [5.76, 6.18, 23.85], [2.85, 4.95, 23.82], [2.89, 8.32, 23.98], [5.58, 6.55, 25.5], [4.07, 6.0, 26.14], [6.83, 5.83, 26.47], [5.7, 8.21, 25.72], [2.98, 8.53, 26.49], [-1.82, 9.87, 48.91], [-0.99, 7.5, 48.29], [0.65, 9.4, 46.27], [-1.81, 9.87, 44.33], [-0.99, 7.5, 43.52], [-1.81, 9.87, 41.62], [-0.99, 7.5, 40.8], [0.65, 9.39, 38.85], [-1.81, 9.87, 36.89], [-0.99, 7.5, 36.07], [-1.81, 9.87, 34.17], [-1.0, 7.48, 33.4], [0.57, 9.31, 31.54], [-1.93, 9.76, 29.5], [-0.53, 7.67, 28.57], [0.65, 2.75, 48.91], [1.47, 0.38, 48.29], [3.12, 2.28, 46.27], [0.65, 2.75, 44.33], [1.47, 0.38, 43.52], [0.65, 2.75, 41.62], [1.47, 0.38, 40.8], [3.12, 2.28, 38.85], [0.65, 2.75, 36.89], [1.47, 0.38, 36.07], [0.65, 2.75, 34.17], [1.48, 0.38, 33.39], [2.96, 2.34, 31.33], [0.49, 2.82, 29.47], [1.35, 0.6, 28.54], [5.58, 8.45, 48.91], [6.4, 6.07, 48.29], [-3.45, 7.97, 46.27], [5.58, 8.44, 44.33], [6.4, 6.07, 43.52], [5.58, 8.44, 41.62], [6.4, 6.07, 40.8], [-3.46, 7.97, 38.85], [5.58, 8.44, 36.89], [6.4, 6.07, 36.07], [5.58, 8.44, 34.17], [6.41, 6.07, 33.39], [-3.47, 7.95, 31.37], [5.67, 8.44, 29.36], [6.52, 6.01, 28.57], [-2.64, 5.6, 48.91], [-1.82, 3.23, 48.29], [-0.17, 5.13, 46.27], [-2.63, 5.6, 44.33], [-1.81, 3.23, 43.52], [-2.63, 5.6, 41.62], [-1.81, 3.23, 40.8], [-0.17, 5.12, 38.85], [-2.63, 5.6, 36.89], [-1.81, 3.23, 36.07], [-2.63, 5.6, 34.17], [-1.81, 3.25, 33.39], [-0.14, 5.15, 31.27], [-2.51, 5.76, 29.36], [9.21, 3.29, 28.58], [8.04, 1.33, 48.91], [3.11, 8.92, 48.29], [10.51, 0.86, 46.27], [8.05, 1.33, 44.33], [3.12, 8.92, 43.52], [8.05, 1.33, 41.62], [3.12, 8.92, 40.8], [10.51, 0.86, 38.85], [8.05, 1.33, 36.89], [3.12, 8.92, 36.07], [8.05, 1.33, 34.17], [3.13, 8.91, 33.33], [10.59, 0.97, 31.46], [7.96, 1.31, 29.65], [3.2, 8.96, 29.56], [1.47, 7.02, 48.91], [2.29, 4.65, 48.29], [3.94, 6.55, 46.27], [1.47, 7.02, 44.33], [2.29, 4.65, 43.52], [1.47, 7.02, 41.62], [2.3, 4.65, 40.8], [3.94, 6.55, 38.85], [1.47, 7.02, 36.89], [2.29, 4.65, 36.07], [1.47, 7.02, 34.17], [2.29, 4.65, 33.38], [4.03, 6.4, 31.4], [1.72, 6.92, 29.47], [2.87, 5.02, 27.54], [4.76, 4.18, 48.91], [5.58, 1.8, 48.29], [7.23, 3.7, 46.27], [4.76, 4.18, 44.33], [5.58, 1.8, 43.52], [4.76, 4.18, 41.62], [5.58, 1.8, 40.8], [7.22, 3.7, 38.85], [4.76, 4.18, 36.89], [5.58, 1.8, 36.07], [4.76, 4.18, 34.17], [5.57, 1.81, 33.35], [7.26, 3.78, 31.43], [4.8, 4.15, 29.36], [5.48, 1.63, 29.27]], "relaxed_positions_A": [[2.88, 4.98, 7.09], [4.27, 2.44, 7.55], [1.5, 2.48, 7.55], [2.85, 0.06, 7.54], [2.88, 1.66, 8.14], [5.75, 9.95, 9.56], [0.0, 3.33, 9.63], [2.88, 1.64, 9.85], [5.75, 0.0, 11.27], [1.48, 4.17, 11.83], [-1.48, 4.17, 11.83], [0.0, 1.62, 11.83], [2.88, 1.66, 12.41], [0.0, 3.32, 14.04], [1.4, 0.81, 14.61], [4.35, 0.81, 14.61], [2.88, 3.36, 14.61], [5.75, 0.0, 15.2], [0.0, 3.32, 16.64], [2.88, 1.66, 16.77], [2.88, 4.98, 16.9], [0.0, 3.32, 18.35], [-1.4, 2.51, 18.93], [1.4, 2.51, 18.93], [0.0, 4.94, 18.93], [0.0, 0.0, 19.5], [2.88, 1.66, 21.14], [1.4, 4.13, 21.71], [-1.4, 4.13, 21.71], [0.0, 1.7, 21.71], [0.0, 3.32, 22.26], [2.64, 1.67, 23.9], [0.2, 0.13, 23.88], [0.1, 3.34, 23.94], [2.91, 1.71, 25.59], [1.65, 0.83, 26.42], [4.39, 0.99, 25.91], [2.93, 3.35, 26.17], [0.04, 3.38, 26.44], [0.01, 9.96, 7.09], [1.39, 7.42, 7.55], [-1.37, 7.46, 7.55], [-0.02, 5.04, 7.54], [0.0, 6.64, 8.14], [8.63, 4.97, 9.56], [-2.87, 8.31, 9.63], [0.0, 6.62, 9.85], [2.88, 4.98, 11.27], [-1.4, 9.15, 11.83], [-4.35, 9.15, 11.83], [-2.88, 6.6, 11.83], [0.0, 6.64, 12.41], [-2.88, 8.3, 14.04], [-1.48, 5.79, 14.61], [1.48, 5.79, 14.61], [0.0, 8.35, 14.61], [2.88, 4.98, 15.2], [-2.88, 8.3, 16.64], [0.0, 6.64, 16.77], [0.0, 9.96, 16.9], [-2.88, 8.3, 18.35], [-4.27, 7.49, 18.93], [-1.48, 7.49, 18.93], [-2.88, 9.92, 18.93], [-2.88, 4.98, 19.5], [0.0, 6.64, 21.14], [-1.48, 9.11, 21.71], [-4.27, 9.11, 21.71], [-2.88, 6.68, 21.71], [-2.87, 8.3, 22.28], [0.2, 6.99, 23.83], [8.47, 4.92, 23.87], [-2.89, 8.32, 23.98], [0.0, 6.61, 25.49], [-1.37, 5.67, 25.7], [1.35, 5.7, 26.1], [-0.25, 8.01, 26.47], [-3.09, 8.12, 26.6], [-2.87, 4.98, 7.09], [10.02, 2.44, 7.55], [7.25, 2.48, 7.55], [8.6, 0.06, 7.54], [8.63, 1.66, 8.14], [-0.0, 9.95, 9.56], [5.75, 3.33, 9.63], [8.63, 1.64, 9.85], [11.5, 0.0, 11.27], [7.23, 4.17, 11.83], [4.27, 4.17, 11.83], [5.75, 1.62, 11.83], [8.63, 1.66, 12.41], [5.75, 3.32, 14.04], [7.15, 0.81, 14.61], [10.1, 0.81, 14.61], [8.63, 3.36, 14.61], [11.5, 0.0, 15.2], [5.75, 3.32, 16.64], [8.63, 1.66, 16.77], [8.63, 4.98, 16.9], [5.75, 3.32, 18.35], [4.35, 2.51, 18.93], [7.15, 2.51, 18.93], [5.75, 4.94, 18.93], [5.75, 0.0, 19.5], [8.63, 1.66, 21.14], [7.15, 4.13, 21.71], [4.35, 4.13, 21.71], [5.75, 1.7, 21.71], [5.75, 3.32, 22.28], [8.77, 2.17, 23.75], [-0.04, 9.81, 23.92], [5.75, 3.29, 23.97], [8.76, 1.74, 25.4], [7.39, 0.8, 25.74], [10.13, 0.86, 25.82], [8.75, 3.14, 26.44], [5.96, 3.09, 26.5], [-5.74, 9.96, 7.09], [7.14, 7.42, 7.55], [4.38, 7.46, 7.55], [5.73, 5.04, 7.54], [5.75, 6.64, 8.14], [2.87, 4.97, 9.56], [2.88, 8.31, 9.63], [5.75, 6.62, 9.85], [8.63, 4.98, 11.27], [4.35, 9.15, 11.83], [1.4, 9.15, 11.83], [2.88, 6.6, 11.83], [5.75, 6.64, 12.41], [2.88, 8.3, 14.04], [4.27, 5.79, 14.61], [7.23, 5.79, 14.61], [5.75, 8.35, 14.61], [8.63, 4.98, 15.2], [2.88, 8.3, 16.64], [5.75, 6.64, 16.77], [5.75, 9.96, 16.9], [2.88, 8.3, 18.35], [1.48, 7.49, 18.93], [4.27, 7.49, 18.93], [2.88, 9.92, 18.93], [2.88, 4.98, 19.5], [5.75, 6.64, 21.14], [4.27, 9.11, 21.71], [1.48, 9.11, 21.71], [2.88, 6.68, 21.71], [2.88, 8.3, 22.29], [5.73, 6.18, 23.79], [2.85, 4.96, 23.86], [2.89, 8.32, 23.98], [5.57, 6.54, 25.45], [4.07, 6.0, 26.11], [6.82, 5.8, 26.4], [5.72, 8.2, 25.68], [3.04, 8.55, 26.56], [-1.84, 9.87, 48.93], [-1.02, 7.5, 48.32], [0.63, 9.4, 46.29], [-1.84, 9.87, 44.36], [-1.02, 7.5, 43.54], [-1.84, 9.87, 41.64], [-1.02, 7.5, 40.83], [0.63, 9.39, 38.87], [-1.84, 9.87, 36.91], [-1.02, 7.5, 36.1], [-1.84, 9.87, 34.2], [-1.04, 7.48, 33.4], [0.53, 9.32, 31.57], [-1.97, 9.77, 29.44], [-0.52, 7.7, 28.54], [0.62, 2.75, 48.93], [1.44, 0.38, 48.32], [3.09, 2.28, 46.29], [0.62, 2.75, 44.36], [1.45, 0.38, 43.54], [0.62, 2.75, 41.64], [1.45, 0.38, 40.83], [3.09, 2.28, 38.87], [0.62, 2.75, 36.91], [1.45, 0.38, 36.1], [0.62, 2.75, 34.2], [1.45, 0.38, 33.39], [2.92, 2.34, 31.35], [0.44, 2.81, 29.46], [1.31, 0.61, 28.51], [5.55, 8.45, 48.93], [6.37, 6.07, 48.32], [-3.48, 7.97, 46.29], [5.55, 8.45, 44.36], [6.37, 6.07, 43.54], [5.55, 8.45, 41.64], [6.38, 6.07, 40.83], [-3.48, 7.97, 38.87], [5.55, 8.45, 36.91], [6.37, 6.07, 36.1], [5.55, 8.45, 34.2], [6.39, 6.07, 33.4], [-3.51, 7.96, 31.37], [5.64, 8.43, 29.28], [6.48, 6.0, 28.56], [-2.67, 5.6, 48.93], [-1.84, 3.23, 48.32], [-0.2, 5.13, 46.29], [-2.66, 5.6, 44.36], [-1.84, 3.23, 43.54], [-2.66, 5.6, 41.64], [-1.84, 3.23, 40.83], [-0.2, 5.13, 38.87], [-2.66, 5.6, 36.91], [-1.84, 3.23, 36.1], [-2.66, 5.6, 34.2], [-1.83, 3.25, 33.4], [-0.16, 5.16, 31.29], [-2.52, 5.78, 29.28], [9.25, 3.27, 28.62], [8.01, 1.33, 48.93], [3.09, 8.92, 48.32], [10.48, 0.86, 46.29], [8.02, 1.33, 44.36], [3.09, 8.92, 43.54], [8.02, 1.33, 41.64], [3.09, 8.92, 40.83], [10.48, 0.86, 38.87], [8.02, 1.33, 36.91], [3.09, 8.92, 36.1], [8.02, 1.33, 34.2], [3.1, 8.91, 33.31], [10.57, 0.98, 31.5], [7.93, 1.3, 29.6], [3.18, 8.94, 29.66], [1.44, 7.02, 48.93], [2.26, 4.65, 48.32], [3.91, 6.55, 46.29], [1.45, 7.02, 44.36], [2.27, 4.65, 43.54], [1.45, 7.02, 41.64], [2.27, 4.65, 40.83], [3.91, 6.55, 38.87], [1.45, 7.02, 36.91], [2.27, 4.65, 36.1], [1.45, 7.02, 34.2], [2.26, 4.65, 33.39], [4.0, 6.37, 31.43], [1.72, 6.91, 29.42], [2.88, 5.04, 27.56], [4.73, 4.18, 48.93], [5.55, 1.81, 48.32], [7.2, 3.71, 46.29], [4.73, 4.18, 44.36], [5.55, 1.8, 43.54], [4.73, 4.18, 41.64], [5.55, 1.81, 40.83], [7.2, 3.7, 38.87], [4.73, 4.18, 36.91], [5.55, 1.8, 36.1], [4.73, 4.18, 34.2], [5.54, 1.82, 33.35], [7.25, 3.77, 31.46], [4.78, 4.14, 29.35], [5.45, 1.63, 29.31]], "largest_force_eV_per_A": 0.048}, "notes_on_the_results": {"warnings": ["The joined cell has rearranged, moving an atom of Mg in SrMg₂As₂ by 1.3 Å, and another search could end elsewhere."]}, "run_times": ["structure search with the learned potential PET-MAD and D3 (261 atoms): 495 s on 16 vCPUs (AMD EPYC).", "r²SCAN+rVV10 potentials and edges of a bulk crystal in our DFT code, 2 runs (5 to 13 atoms): 5 to 6 s each on 16 vCPUs (AMD EPYC).", "HSE06 band edges of a bulk crystal in our DFT code, 2 runs (5 to 13 atoms): 12 to 21 s each on 16 vCPUs (AMD EPYC).", "r²SCAN+rVV10 relaxation of a slab in our DFT code, 3 runs (105 to 261 atoms): 81 to 1,922 s each on 16 vCPUs (Intel Xeon).", "r²SCAN+rVV10 single point of a slab in our DFT code, 3 runs (105 to 261 atoms): 66 to 654 s each on 16 vCPUs (AMD EPYC, Intel Xeon)."]}